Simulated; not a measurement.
{"reaction": "WF6 + AlCl3 → WClF5 + AlCl2F", "what": "Exchange of ligands in the gas: F on W changes places with Cl on the Al of AlCl3.", "about": "One reaction of two uncharged molecules in the gas. The first is a precursor for atomic layer or chemical vapour deposition, a fragment of one or the product of its earlier exchanges, and the other a co-reactant, etchant, by-product or radical that it may meet. Such reactions run where doses overlap, and are only analogues of those on a surface. The reaction was listed by rule, so the same pair may react faster in another way, and its molecules may never have been made. Each is taken as a monomer, though some, such as BH3 and many of Al's, dimerise. Formulas show which atoms are joined, and no multiple bonds.", "method": {"program": "PySCF 2.15.1, in Gaussian basis sets with density fitting. Elements beyond Kr have scalar-relativistic core potentials, and lighter ones no relativity.", "search": "The learned potential OrbMol-v2 searched each molecule's shapes, conformers and spins. It sought the path from random guesses with the bonds half made, and by drawing the free molecules together, and followed each saddle down on both sides. Isomers of one complex are taken to interconvert freely.", "structures": "The lowest few forms of each molecule and the lowest path's saddles were relaxed in ωB97X-D3(BJ), in def2-TZVP with def2-SVP on C and H. So were that path's intermediates, and the reactants' complex and the deepest one where the potential binds them by over 34 kJ/mol, in one whole spin. That functional also gave the harmonic vibrations (by finite differences), the dipoles, the Mayer bond orders and the Hirshfeld charges, whose free atoms are spherical, spin-restricted Hartree–Fock ones.", "energies": "Single points on those structures in def2-TZVPD, with no counterpoise correction. ωB97M-V is the main method, and each molecule has the spin that is lowest in it. Open shells are unrestricted, and so is a singlet saddle, pair's complex or molecule with a partly filled d shell, where ωB97X-D3(BJ) finds that lower. Those states were tested for stability only in that functional, from which the others start. The d⁰ molecules of Cr, Ru and Os were tested too, unless a doubt says otherwise, but are taken as open shells only where all four functionals prefer that by 8 kJ/mol or more, since exact exchange favours it. Other singlet molecules are restricted and untested. r²SCAN has no exact exchange, and usually puts barriers too low. Spin–orbit coupling is left out, but for the levels of free O, OH and halogen atoms, which are from separate first-order PBE0 runs in our DFT code.", "CCSD(T)": "On restricted Hartree–Fock orbitals with a frozen core, in def2-TZVPP, plus MP2's change on going to def2-QZVPP. It isn't extrapolated to a complete basis. Transition metals' outer s and p shells, and the d shells of Ga to Br and In to I, are correlated in these valence bases with no counterpoise correction, which overbinds their saddles and complexes (by up to 26 kJ/mol, or 39%, in a few tests in MP2).", "thermal_terms": "Ideal gases at 1 bar, of rigid rotors with unscaled harmonic vibrations, each in one conformer. The entropy of modes under about 100 cm⁻¹ is damped by Grimme's formula. All the methods share these terms.", "rates": "Transition-state theory from the free reactants over each saddle, with Eckart's tunnelling. That is in series with their meeting, as hard spheres 5 Å across, and with the products' parting, by detailed balance with such a meeting (or for a single product, with its falling apart at kT/h). They're forward rates, in the limit of high pressure, with any complex in a steady state. An error of 10 kJ/mol changes one eightfold at 300 °C. The shared entropies' error can be tenfold too, and isn't in the spread."}, "known_errors": ["Against measurements on small molecules, ωB97M-V missed three of our five marks. Its reaction enthalpies are off by 7 kJ/mol on average (8%) in 27 cases with no transition metal, which passed, and by 20 (24%) in 14 with one, which missed. Its 16 rates of abstraction are off threefold on average, which passed. Its 12 other rates are off twentyfold, and their changes between like cases by 106%, which missed. The worst are its only two of transition metals: Ti(NMe2)4 with NH3 is ten million times too slow, for no known reason, and Fe(CO)4 with H2, which changes spin, 20,000 times too fast. Its 20 activation energies are off by 7 kJ/mol (42%), which missed. In that order CCSD(T), which lacks that Ti case, is off by 6%, 16%, elevenfold, eightfold and 21%. Four more cases have no calculated rate. Nearly all the rates are of silanes and germanes, and none is of Mo, W, Ru, Rh or Ir, nor of an exchange between centres, a silylation, an addition to an oxo or a transfer of O.", "In 47 random cases with a rate, most of them small, a separate search from other random starts gave one over ten times higher in 1 (2%), by 300,000 times, and over ten times lower in 2.", "DFT refines only the potential's lowest saddle for a stage, unless that fails. "], "molecules": {"WF6": {"spin": "singlet", "reacting_bonds": ["W–F 1.84 Å, order 1.09"], "charges_e": ["W +0.99"], "dipole_D": 0.0, "symmetry_number": 24}, "AlCl3": {"spin": "singlet", "reacting_bonds": ["Al–Cl 2.07 Å, order 1.27"], "charges_e": ["Al +0.54"], "dipole_D": 0.0, "symmetry_number": 6}, "WClF5": {"spin": "singlet", "reacting_bonds": ["W–Cl 2.26 Å, order 1.21"], "charges_e": ["W +0.91"], "dipole_D": 0.76, "symmetry_number": 4}, "AlCl2F": {"spin": "singlet", "reacting_bonds": ["Al–F 1.64 Å, order 1.15"], "charges_e": ["Al +0.64"], "dipole_D": 0.42, "symmetry_number": 2}}, "reaction_enthalpy_at_298_K_kJ_mol": {"ωB97M-V": 18.7, "PW6B95-D3(BJ)": 10.9, "PBE0-D3(BJ)": 14.3, "r²SCAN-D4": 13.9, "CCSD(T)": 10.7, "range": "8.0 kJ/mol, 58% of their mean size", "signs": "agree"}, "of_which_zero_point_kJ_mol": -0.4, "reaction_entropy_at_298_K_J_mol_K": 23.0, "ωB97M-V_reaction_free_energy_at_1_bar_kJ_mol": {"100 °C": 10.2, "200 °C": 7.9, "300 °C": 5.6, "400 °C": 3.3}, "paths": [{"whole_spin": "singlet", "tries": 192, "path": "The lowest found. A lower one may exist.", "stages": [{"saddle_between": "the reactants' complex and an intermediate with both the old and the new bonds, by descents in DFT", "imaginary_mode_cm-1": "87i", "enthalpy_over_the_free_reactants_at_298_K_kJ_mol": {"ωB97M-V": 7.9, "PW6B95-D3(BJ)": 4.7, "PBE0-D3(BJ)": 10.6, "r²SCAN-D4": 3.8, "CCSD(T)": 5.6, "range": "6.8 kJ/mol, of values near zero", "signs": "agree"}, "of_which_zero_point_kJ_mol": 4.6, "entropy_at_298_K_J_mol_K": -160.1, "parting": ["W–F 1.97 Å, order 0.63", "Al–Cl 2.12 Å, order 1.04"], "forming": ["W–Cl 3.31 Å, order 0.20", "Al–F 1.92 Å, order 0.43"], "charge_on_the_first_reactants_atoms_e": 0.24, "structure_Å": "W 0.00 0.00 0.00; F -0.07 -1.60 -0.90; F -0.74 1.65 0.25; F 0.10 0.56 -1.74; F 0.90 -0.95 1.26; F 1.72 0.95 0.06; F -1.60 -0.53 0.69; Al 2.46 1.89 1.56; Cl 4.15 0.75 1.99; Cl 0.78 1.57 2.81; Cl 2.67 3.81 0.79"}, {"saddle_between": "an intermediate with both the old and the new bonds and the products' complex, by descents in DFT", "imaginary_mode_cm-1": "110i", "enthalpy_over_the_free_reactants_at_298_K_kJ_mol": {"ωB97M-V": 34.5, "PW6B95-D3(BJ)": 22.0, "PBE0-D3(BJ)": 38.9, "r²SCAN-D4": 29.5, "CCSD(T)": 31.9, "range": "16.9 kJ/mol, 54% of their mean size", "signs": "agree"}, "of_which_zero_point_kJ_mol": 5.4, "entropy_at_298_K_J_mol_K": -173.8, "parting": ["W–F 2.16 Å, order 0.40", "Al–Cl 2.53 Å, order 0.36"], "forming": ["W–Cl 2.37 Å, order 0.91", "Al–F 1.77 Å, order 0.70"], "other_bonds_between_the_two": ["F–Al 2.10 Å, order 0.31"], "charge_on_the_first_reactants_atoms_e": 0.01, "structure_Å": "W 0.00 0.00 0.00; F 1.61 0.86 -0.07; F 0.83 -0.99 1.29; F -0.90 1.71 -0.30; F 0.12 0.17 -1.82; F -0.03 1.22 1.78; F -0.36 -1.71 -0.58; Al -1.57 2.07 1.66; Cl -2.64 1.73 3.43; Cl -2.19 -0.25 0.86; Cl -1.69 4.08 1.13"}], "lowest_complexes_found": [{"what": "the products' complex", "enthalpy_over_the_free_reactants_at_298_K_kJ_mol": {"ωB97M-V": -44.1, "PW6B95-D3(BJ)": -54.4, "PBE0-D3(BJ)": -39.2, "r²SCAN-D4": -52.2, "range": "15.2 kJ/mol, 32% of their mean size", "signs": "agree"}, "entropy_at_298_K_J_mol_K": -164.2, "parting": ["W–F 2.16 Å, order 0.40", "Al–Cl 3.53 Å, order 0.00"], "forming": ["W–Cl 2.23 Å, order 1.34", "Al–F 1.77 Å, order 0.68"], "other_bonds_between_the_two": ["F–Al 1.77 Å, order 0.68"], "charge_on_the_first_reactants_atoms_e": -0.05}, {"what": "the reactants' complex", "enthalpy_over_the_free_reactants_at_298_K_kJ_mol": {"ωB97M-V": -38.0, "PW6B95-D3(BJ)": -38.0, "PBE0-D3(BJ)": -34.4, "r²SCAN-D4": -38.6, "range": "4.2 kJ/mol, 11% of their mean size", "signs": "agree"}, "entropy_at_298_K_J_mol_K": -136.4, "parting": ["W–F 1.93 Å, order 0.69", "Al–Cl 2.09 Å, order 1.17"], "forming": ["W–Cl 4.10 Å, order 0.03", "Al–F 1.96 Å, order 0.37"], "charge_on_the_first_reactants_atoms_e": 0.28}, {"what": "an intermediate with both the old and the new bonds", "enthalpy_over_the_free_reactants_at_298_K_kJ_mol": {"ωB97M-V": -25.7, "PW6B95-D3(BJ)": -30.2, "PBE0-D3(BJ)": -21.9, "r²SCAN-D4": -30.4, "range": "8.5 kJ/mol, 31% of their mean size", "signs": "agree"}, "entropy_at_298_K_J_mol_K": -154.2, "parting": ["W–F 2.12 Å, order 0.42", "Al–Cl 2.22 Å, order 0.74"], "forming": ["W–Cl 2.60 Å, order 0.56", "Al–F 1.78 Å, order 0.65"], "charge_on_the_first_reactants_atoms_e": 0.04}]}], "rates": {"°C": [100, 200, 300, 400], "log10_rate_constant_cm3_per_molecule_and_s": {"ωB97M-V": [-20.4, -19.3, -18.5, -17.9], "PW6B95-D3(BJ)": [-18.7, -17.9, -17.4, -17.0], "PBE0-D3(BJ)": [-21.0, -19.8, -18.9, -18.3], "r²SCAN-D4": [-19.7, -18.7, -18.0, -17.5], "CCSD(T)": [-20.0, -19.0, -18.3, -17.7], "range": [2.3, 1.9, 1.5, 1.3]}, "ωB97M-V_log10_chance_per_collision": [-10.8, -9.7, -8.9, -8.4], "ωB97M-V_limited_at_300_°C_by": "a saddle", "ωB97M-V_tunnelling_factor_at_the_highest_saddle": [1.0, 1.0, 1.0, 1.0]}, "doubts": ["Some of these results are doubtful; see the notes after them."], "notes_on_the_results": {"doubts": ["DFT didn't confirm the potential's lowest saddle for a stage of the singlet path, so the one given is from its next, which was up to 39 kJ/mol higher."]}, "run_times": ["search over shapes, conformers and spins, with the learned potential OrbMol-v2, 4 runs (4 to 7 atoms): 13 to 24 s each on 4 vCPUs (AMD EPYC, Intel Xeon).", "ωB97X-D3(BJ) relaxations and vibrations, and single points in four functionals, in PySCF, 2 runs (7 atoms): 278 to 458 s each on 8 vCPUs (AMD EPYC).", "ωB97X-D3(BJ) relaxations and vibrations, and single points in four functionals, in PySCF, 2 runs (4 atoms): 68 to 91 s each on 4 vCPUs (AMD EPYC).", "search for a reaction's path, with the learned potential OrbMol-v2, 2 runs (11 atoms): 231 to 494 s each on 16 vCPUs (AMD EPYC).", "ωB97X-D3(BJ) saddle search and vibrations, and single points in four functionals, in PySCF, 2 runs (11 atoms): 6,091 to 6,832 s each on 16 vCPUs (AMD EPYC).", "ωB97X-D3(BJ) relaxation of a complex, its vibrations, and single points in four functionals, in PySCF, 3 runs (11 atoms): 1,699 to 1,879 s each on 16 vCPUs (AMD EPYC).", "CCSD(T) in a triple-zeta basis, and MP2 in that and a quadruple-zeta one, in PySCF, 2 runs (11 atoms): 4,392 to 5,860 s each on 32 vCPUs (AMD EPYC).", "CCSD(T) in a triple-zeta basis, and MP2 in that and a quadruple-zeta one, in PySCF, 2 runs (7 atoms): 630 to 880 s each on 16 vCPUs (AMD EPYC).", "CCSD(T) in a triple-zeta basis, and MP2 in that and a quadruple-zeta one, in PySCF, 2 runs (4 atoms): 62 to 81 s each on 4 vCPUs (AMD EPYC)."]}